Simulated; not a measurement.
{"film": "amorphous In–Ga oxide (In:Ga = 1:1)", "defect": "one added O", "series": "Added O atoms in amorphous In–Ga oxide (In:Ga = 1:1), from site to site", "method": "Plane-wave PAW DFT in our DFT code, at the one k-point (¼, ¼, ¼) and at the film's own fixed lattice. r²SCAN found the structures, with the middle of a smooth cutoff at 330 eV in the searches and then at 540 eV. HSE06, DD-PBE0 and HISS are single points at those structures, at 510 eV. DD-PBE0 has 1/ε∞ = 0.275 of exact exchange, by the film's calculated ε∞, and HISS is a double range-separated hybrid. An even number of electrons was relaxed without spin, and then tested for a lower magnetic state in r²SCAN, but in the hybrids only at a peroxide's saddles with a narrow gap. \"HSE06, relaxed\" is no single point, but has each structure converged again in HSE06. At each charge DFT relaxed starting structures about the site. Where a first round of those gave a form of the wanted sort, with an even number of electrons, a learned potential proposed more. The lowest form of that sort was taken, which needn't be the lowest in the cell. Where hops were searched, it then settled, step by step, into any lower minimum that it reaches with its charge kept, either over less than 0.2 eV or, if that minimum is no hop away, by a way no higher than its lowest hop. The film wasn't annealed about it. At −2 the added O is an oxide ion like the rest, and is taken to be the one that is left over when all O are matched to the perfect film's sites by the least movement. At 0 two O are bonded, as a peroxide. The first starts lay within about 3.5 Å of the chosen O, and were followed wherever they relaxed to. The charge −1, which has one hole within 4.2 Å of the added O, was searched from their forms. A single hole counts as trapped if two atoms have at least 0.45 of its spin in r²SCAN, by Hirshfeld's moments. r²SCAN tends to spread a hole, and to distort the film too little about it. It may find none where a hybrid would, and the hybrids' single points may bind one too weakly. That, or a missed form, would make the correlation energy U too low. So a hole was also relaxed in HSE06 directly, with the metals pushed back from one O near the defect, and the spin set there. It began from r²SCAN's lowest minimum, or from the form with no hole, and r²SCAN's starts may include its result. In \"HSE06, relaxed\", levels and comparisons between sites take the lower of the two forms, unless that hole went over 4.2 Å away. Where it's over 0.1 eV the lower, those comparisons leave out the other methods' values that involve this charge, as a film's means always do. They leave out those values in every method where HSE06's hole didn't stay at the defect, and r²SCAN's lies over 0.2 eV above one that spread or went elsewhere. A hop moves the defect by over 1.5 Å, or changes which anions are bonded to each other. It keeps its charge all the way, and in r²SCAN has a barrier back of at least 0.15 eV. Ways on which the charge leaves for a band weren't aimed at, and don't count. An oxide ion often moves by pushing on the next, so any O within 3 Å of it may make that move. But where the spare's own place moves no more than 1.5 Å, it's called a rearrangement, and isn't ranked among the ion's hops. A peroxide's paths were searched without spin, so a lower one on which its two holes part would be missed. A hop's barrier is r²SCAN's highest saddle over the start, with no zero-point energy or correction for images. Where it has several, those within 0.1 eV of that one were tested too, and some lower ones, as where its prefactor is large. So was every saddle at which a peroxide's bond is over 1.6 Å long, or shared with a third O, as the hybrids raise those. Its rate adds the waiting time over any of them that lengthens the wait by a quarter or more in some method. An untested one may still be the slowest. A rate is along that one way, and counts no time in any minimum but the start. A hop's end may fall further. A single hop may be undone, so these aren't the activation energies of diffusion. Climbing-image nudged elastic bands (NEBs) ran towards the likeliest neighbouring minima. A saddle was sought at each hump, and any that converged was relaxed down both sides, until saddles, or NEBs with no hump, joined the two ends, or a few rounds had run. The lowest hops found are given, with each sort of end in turn. Rates are from harmonic transition-state theory with quantum modes and no thermal expansion, times Skodje and Truhlar's tunnelling factor for a parabolic barrier. A prefactor is one saddle's rate divided by exp(−barrier/kT), so it includes the zero-point energy, which the barrier leaves out. Every method's rate has r²SCAN's prefactor, in which any other mode within 15 cm⁻¹ of zero counts as 15. The modes are the whole cell's, at the lower cutoff. Structures and charges are r²SCAN's. A way that was still unjoined after a few rounds of NEBs was dropped, unless those put it under every joined hop, in which case more were run. In, Ga and Zn count as bonded to O, F or N within 2.65, 2.35 and 2.5 Å, and to Cl within 0.35 more. Two anions are bonded within 2.1 Å, or 2.3 with Cl. A metal's count of O leaves out an added O₂. Its bond to O is broken or made if it passes that length by 0.15 Å on both sides.", "film's_making": "The film is modelled by 8 cubic, periodic and stoichiometric cells of 180 atoms, with no surface and no hydrogen of their own. A learned potential cooled each from a melt, at 10 K/ps from 1,900 to 700 K, at no pressure. r²SCAN relaxed the cells to zero pressure, though a cube keeps a shear stress of about 1 GPa, and aged them: it put a vacancy (neutral, and +2) or a proton at each O, or a hydride beside each metal atom, relaxed, undid that and relaxed again, and kept any form that was over 0.04 eV lower with no O–O or metal–metal bond. A wider search can still find lower ones. A sputtered or ALD film isn't made so, and its structure may differ.", "known_errors": "At 14 sites of seven such defects in two compositions, r²SCAN's search was repeated with about twice the starts and paths. Two, of F and Cl in an O's place, found lower starts and hadn't ended. Of the others' 14 lowest barriers, eight stayed within 0.05 eV, and six fell, by 3 to 23%, so a lower hop is often missed. Converged again in cells four times as large, in r²SCAN at the lower cutoff, 13 barriers moved by 0.06 eV (root mean square; 4% of their mean), and one of them by about 20%. Another, which moves 26 atoms, didn't converge there. At the same structures, 94 r²SCAN barriers, none of them O₂'s, differed in VASP by 0.05 eV (root mean square; 4% of their mean), and the oxide ion's by 9%. Against the RPA at the same structures, 131 barriers of F, Cl, N₂ and the oxide ion differed by 8% in r²SCAN, 4% in HSE06, 5% in DD-PBE0 and 14% in HISS (root mean squares, over their mean of 1.3 eV). But 31 of a peroxide were on average 5% under the RPA's in r²SCAN, and 28% over it in HSE06, 33% in DD-PBE0 and 55% in HISS. These defects' prefactors weren't tested, and nor was the harmonic approximation.", "lab_check": "We know of no measured barrier or rate that is surely this defect's, so these values are unchecked.", "cell": {"atoms": "In36 Ga36 O108", "side_Å": 13.2, "film's_density_g/cm³": 6.02}, "site": "cell 3, site 111, an O that was chosen at random, apart from its cell's others", "charges": [{"charge": "−2", "start": {"it_is": "an oxide ion", "its_anions": [{"atom": "O", "its_metals_(and_how_many_O_each_has)": "Ga at 2.03 Å (6 O), In at 2.10 Å (6 O), In at 2.12 Å (6 O), In at 2.33 Å (6 O)", "Bader_charge_e": -1.29}]}, "other_charges'_lowest_forms,_with_electrons_at_the_conduction_edge": {"0": {"away_Å": 4.3, "over_this_start,_with_that_move_but_no_barrier_eV": {"r²SCAN": 2.4, "HSE06": 2.66, "DD-PBE0": 3.46, "HISS": 3.51, "HSE06, relaxed": 2.71}}, "−1": {"away_Å": 0.1, "over_this_start,_with_that_move_but_no_barrier_eV": {"r²SCAN": 1.07, "HSE06": 1.45, "DD-PBE0": 1.88, "HISS": 1.99, "HSE06, relaxed": 1.48}}}, "search": "22 relaxations at neighbouring places, 18 NEBs and 13 saddles, some of which may be the same", "hops": [{"hop": "the spare oxide ion moves on", "the_spare's_place_moves,_whichever_O_takes_it,_by_Å": 3.97, "saddles_on_the_way": 3, "film's_change": {"furthest_move": "O by 2.10 Å", "move_over_0.5_Å": "10 O, 4 In and 1 Ga", "bonds_broken": "8 In–O and 3 Ga–O", "bonds_made": "6 In–O and 3 Ga–O"}, "saddle": {"its_unstable_mode_moves_most": "O", "moving_O's_metals": "Ga at 1.96 Å (6 O), In at 1.99 Å (5 O), In at 2.09 Å (6 O)", "atoms_within_3.5_Å_of_the_moving_O_xyz": "O 0.00 0.00 0.00; Ga 1.17 0.46 -1.50; In 1.10 -1.33 1.00; In -1.87 0.61 -0.69; O -0.49 0.99 -2.23; O 2.63 -0.23 -0.17; O -1.14 2.53 0.57; O 1.66 0.66 2.20; O -1.27 -2.53 0.40; In -0.12 1.70 2.33; O 1.76 2.31 -0.31; O -1.54 0.28 2.83; Ga 2.83 1.43 0.96; O 1.67 -1.10 -2.66; Ga 0.23 3.45 -0.20", "imaginary_wavenumber_cm⁻¹": 36}, "end": {"it_is": "an oxide ion", "its_anions": [{"atom": "O", "its_metals_(and_how_many_O_each_has)": "Ga at 1.94 Å (6 O), In at 2.02 Å (5 O), In at 2.10 Å (6 O)", "Bader_charge_e": -1.3}]}, "end_over_the_start_eV": {"r²SCAN": 0.71, "HSE06": 0.69, "DD-PBE0": 0.7, "HISS": 0.7, "HSE06, relaxed": 0.69}, "barrier_eV": {"r²SCAN": 1.06, "HSE06": 0.96, "DD-PBE0": 0.96, "HISS": 0.9, "HSE06, relaxed": 0.96}, "barrier's_range_across_methods": {"eV": 0.16, "percent_of_their_mean": 16}, "zero-point_change_eV": 0.0, "rates": {"100 °C": {"prefactor_THz": 37.0, "log10_of_the_rate_per_second": {"r²SCAN": -0.7, "HSE06": 0.6, "DD-PBE0": 0.6, "HISS": 1.4, "HSE06, relaxed": 0.6}, "range_in_decades": 2.1}, "250 °C": {"prefactor_THz": 42.0, "log10_of_the_rate_per_second": {"r²SCAN": 3.4, "HSE06": 4.4, "DD-PBE0": 4.4, "HISS": 5.0, "HSE06, relaxed": 4.4}, "range_in_decades": 1.5}, "400 °C": {"prefactor_THz": 45.0, "log10_of_the_rate_per_second": {"r²SCAN": 5.7, "HSE06": 6.5, "DD-PBE0": 6.5, "HISS": 6.9, "HSE06, relaxed": 6.5}, "range_in_decades": 1.2}}, "notes": ["Much of the cell rearranges on the way, so its barrier and prefactor may depend strongly on the cell's size."]}, {"hop": "the spare oxide ion moves on", "the_spare's_place_moves,_whichever_O_takes_it,_by_Å": 3.57, "saddles_on_the_way": 1, "film's_change": {"furthest_move": "O by 1.98 Å", "move_over_0.5_Å": "2 O, 2 In and 1 Ga", "bonds_broken": "2 In–O and 1 Ga–O", "bonds_made": "1 In–O and 3 Ga–O"}, "saddle": {"its_unstable_mode_moves_most": "O", "moving_O's_metals": "In at 2.02 Å (5 O), In at 2.10 Å (6 O)", "atoms_within_3.5_Å_of_the_moving_O_xyz": "O 0.00 0.00 0.00; In -0.15 0.92 1.79; In 0.12 -1.98 -0.69; Ga 2.32 0.56 -0.14; O 1.95 0.23 1.76; O -0.56 -0.88 -2.49; O 1.53 1.45 -1.71; O 2.08 -1.06 -1.39; O -1.75 1.86 -1.06; Ga -0.09 2.40 -1.43; O -0.09 -2.69 1.35; O -2.28 -0.07 2.05; In -2.36 0.04 -2.00; Ga 1.14 -0.30 -2.89; Ga -1.38 -1.76 2.37; O -0.08 -0.51 3.35", "imaginary_wavenumber_cm⁻¹": 120}, "end": {"it_is": "an oxide ion", "its_anions": [{"atom": "O", "its_metals_(and_how_many_O_each_has)": "Ga at 2.02 Å (5 O), Ga at 2.04 Å (6 O), In at 2.17 Å (6 O), In at 2.24 Å (6 O)", "Bader_charge_e": -1.33}]}, "end_over_the_start_eV": {"r²SCAN": 0.99, "HSE06": 1.05, "DD-PBE0": 1.08, "HISS": 1.28, "HSE06, relaxed": 1.04}, "barrier_eV": {"r²SCAN": 1.15, "HSE06": 1.21, "DD-PBE0": 1.24, "HISS": 1.42, "HSE06, relaxed": 1.22}, "barrier's_range_across_methods": {"eV": 0.27, "percent_of_their_mean": 22}, "zero-point_change_eV": -0.04, "rates": {"100 °C": {"prefactor_THz": 7.0, "log10_of_the_rate_per_second": {"r²SCAN": -2.6, "HSE06": -3.5, "DD-PBE0": -3.9, "HISS": -6.3, "HSE06, relaxed": -3.6}, "range_in_decades": 3.6}, "250 °C": {"prefactor_THz": 5.6, "log10_of_the_rate_per_second": {"r²SCAN": 1.7, "HSE06": 1.1, "DD-PBE0": 0.8, "HISS": -0.9, "HSE06, relaxed": 1.0}, "range_in_decades": 2.6}, "400 °C": {"prefactor_THz": 5.1, "log10_of_the_rate_per_second": {"r²SCAN": 4.1, "HSE06": 3.7, "DD-PBE0": 3.4, "HISS": 2.1, "HSE06, relaxed": 3.6}, "range_in_decades": 2.0}}}], "barriers_of_the_other_hops_that_were_found,_in_r²SCAN_at_the_lower_cutoff_eV": [1.48, 2.15]}, {"charge": "0", "start": {"it_is": "a peroxide ion", "bonds": ["O–O at 1.524 Å"], "its_anions": [{"atom": "O", "its_metals_(and_how_many_O_each_has)": "Ga at 1.93 Å (5 O), Ga at 1.94 Å (5 O)", "Bader_charge_e": -0.74}, {"atom": "O", "its_metals_(and_how_many_O_each_has)": "Ga at 1.98 Å (5 O), In at 2.15 Å (5 O)", "Bader_charge_e": -0.71}]}, "other_charges'_lowest_forms,_with_electrons_at_the_conduction_edge": {"−1": {"away_Å": 4.3, "over_this_start,_with_that_move_but_no_barrier_eV": {"r²SCAN": -1.33, "HSE06": -1.21, "DD-PBE0": -1.59, "HISS": -1.52, "HSE06, relaxed": -1.23}}, "−2": {"away_Å": 4.3, "over_this_start,_with_that_move_but_no_barrier_eV": {"r²SCAN": -2.4, "HSE06": -2.66, "DD-PBE0": -3.46, "HISS": -3.51, "HSE06, relaxed": -2.71}}}, "search": "36 relaxations at neighbouring places, 12 NEBs and 16 saddles, some of which may be the same", "hops": [{"hop": "the O–O bond passes to another pair of O", "saddles_on_the_way": 1, "film's_change": {"furthest_move": "O by 0.80 Å", "move_over_0.5_Å": "3 O", "bonds_broken": "1 In–O and 1 Ga–O", "bonds_made": "2 In–O"}, "saddle": {"its_unstable_mode_moves_most": "O", "bonds": ["O–O at 1.835 Å", "O–O at 2.045 Å"], "its_anions": [{"atom": "O", "its_metals_(and_how_many_O_each_has)": "Ga at 1.87 Å (4 O), Ga at 2.09 Å (5 O), Ga at 2.34 Å (5 O)", "Bader_charge_e": -0.74}, {"atom": "O", "its_metals_(and_how_many_O_each_has)": "Ga at 1.89 Å (5 O), Ga at 2.10 Å (6 O), In at 2.32 Å (6 O)", "Bader_charge_e": -0.97}, {"atom": "O", "its_metals_(and_how_many_O_each_has)": "Ga at 1.82 Å (5 O), In at 2.07 Å (5 O)", "Bader_charge_e": -1.08}], "moving_O's_metals": "Ga at 1.87 Å (4 O), Ga at 2.09 Å (5 O), Ga at 2.34 Å (5 O)", "atoms_within_3.5_Å_of_the_moving_O_xyz": "O 0.00 0.00 0.00; O -1.36 0.50 1.13; Ga -0.39 -1.83 0.04; O 1.67 -0.33 -1.13; Ga 1.97 0.53 0.45; Ga -1.47 1.81 -0.23; O 1.17 1.23 2.21; O -2.17 -2.00 0.49; O -1.53 1.58 -2.08; O -0.28 3.07 0.27; O 0.81 -2.80 1.05; O 0.04 -2.74 -1.49; Ga -0.44 0.67 3.01; O 2.45 2.27 0.04", "imaginary_wavenumber_cm⁻¹": 233}, "end": {"it_is": "a peroxide ion", "bonds": ["O–O at 1.487 Å"], "its_anions": [{"atom": "O", "its_metals_(and_how_many_O_each_has)": "Ga at 1.89 Å (4 O), Ga at 2.04 Å (4 O)", "Bader_charge_e": -0.74}, {"atom": "O", "its_metals_(and_how_many_O_each_has)": "Ga at 1.92 Å (4 O), Ga at 2.22 Å (6 O)", "Bader_charge_e": -0.69}]}, "end_over_the_start_eV": {"r²SCAN": 0.13, "HSE06": 0.02, "DD-PBE0": -0.01, "HISS": -0.2, "HSE06, relaxed": 0.03}, "barrier_eV": {"r²SCAN": 0.59, "HSE06": 0.92, "DD-PBE0": 0.97, "HISS": 1.12, "HSE06, relaxed": 0.93}, "barrier's_range_across_methods": {"eV": 0.53, "percent_of_their_mean": 58}, "zero-point_change_eV": 0.0, "rates": {"100 °C": {"prefactor_THz": 5.3, "log10_of_the_rate_per_second": {"r²SCAN": 4.7, "HSE06": 0.4, "DD-PBE0": -0.3, "HISS": -2.4, "HSE06, relaxed": 0.2}, "range_in_decades": 7.1}, "250 °C": {"prefactor_THz": 5.4, "log10_of_the_rate_per_second": {"r²SCAN": 7.0, "HSE06": 3.9, "DD-PBE0": 3.4, "HISS": 1.9, "HSE06, relaxed": 3.8}, "range_in_decades": 5.1}, "400 °C": {"prefactor_THz": 5.5, "log10_of_the_rate_per_second": {"r²SCAN": 8.3, "HSE06": 5.9, "DD-PBE0": 5.5, "HISS": 4.4, "HSE06, relaxed": 5.8}, "range_in_decades": 3.9}}}], "barriers_of_the_other_hops_that_were_found,_in_r²SCAN_at_the_lower_cutoff_eV": [0.9, 0.91, 1.25, 1.51, 2.2], "notes": ["r²SCAN's search also met a minimum 0.24 eV under the start, with the defect 3.7 Å away and 3 of the atoms moved by over 0.5 Å.", "In r²SCAN, HSE06, DD-PBE0, HISS and relaxed HSE06, another charge's lowest form lies under the top of every hop that was found, so it may sooner change its charge in a film that has free electrons. Doing so in place may take more."]}], "note_on_the_runs": "A run of rough relaxations has up to four, with the time of all and the steps of the longest.", "run_times": ["rough r²SCAN relaxations of a search, in our DFT code, 15 runs (181 atoms): 415 to 1,611 s each on 4 vCPUs (AMD EPYC, Intel Xeon).", "rough r²SCAN bands, with their saddles and descents, in our DFT code, 30 runs (181 atoms): 263 to 10,174 s each on 4 vCPUs (AMD EPYC, Intel Xeon).", "r²SCAN saddle search and single point, in our DFT code, 3 runs (181 atoms): 519 to 785 s each on 8 vCPUs (Intel Xeon).", "single points in HSE06, DD-PBE0, HISS, with the search for lower states, in our DFT code, 6 runs (181 atoms): 41 to 51 s each on one H100.", "HSE06 saddle search and single point, in our DFT code, 3 runs (181 atoms): 35 to 38 s each on one H100.", "r²SCAN relaxation and single point, in our DFT code, 3 runs (181 atoms): 262 to 438 s each on 8 vCPUs (AMD EPYC, Intel Xeon).", "HSE06 relaxation and single point, in our DFT code, 3 runs (181 atoms): 23 to 28 s each on one H100.", "the whole cell's rough r²SCAN force constants, by finite differences, in our DFT code, 5 runs (181 atoms): 198 to 223 s each on one H100."]}